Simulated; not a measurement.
{"series": "Ordered monolayers: R–PO(OH)₂ → RPO₃* + H₂; bare Cu(111); 3.64 molecules per nm²", "what_changes": "the tail", "about": "These values are gathered from the members' own records, and the series may have further members that aren't given here. A pair of members is compared in the methods that have both. The methods disagree on it if two put it in opposite orders, each by more than any stated margin, and it's otherwise too close to tell if one is within that margin. Signs are counted likewise. A percentage is null where the mean size is within the margin. Agreement between methods doesn't show that they're right.", "quantities": [{"quantity": "the energy of the equation, per molecule, in eV", "methods_and_checks": ["Plane-wave PAW DFT in VASP 6.6.1, at 0 K with no vibrations. rev-vdW-DF2 relaxed the structures, and r²SCAN+rVV10, optB88-vdW and BEEF-vdW are single points on those. These calculations missed our marks against measured monolayers, as their changes of work function are off by 69 to 87%, mostly too negative, and their energies are unchecked. A second, harder search of 55 random layers found a packing over 0.1 eV lower for 3 of them, by up to 0.3 eV (16%). It moved their changes of work function, which depend strongly on the packing, by about 0.14 eV (12%) on average, and by up to 1.6 eV."], "members": [{"member": "R = butyl", "rev-vdW-DF2": -0.54, "r²SCAN+rVV10": -0.88, "optB88-vdW": -0.8, "BEEF-vdW": -0.04}, {"member": "R = phenyl", "rev-vdW-DF2": -0.55, "r²SCAN+rVV10": -0.88, "optB88-vdW": -0.81, "BEEF-vdW": -0.12}, {"member": "R = octyl", "rev-vdW-DF2": -0.85, "r²SCAN+rVV10": -1.19, "optB88-vdW": -1.24, "BEEF-vdW": -0.36}, {"member": "R = 1H,1H,2H,2H-perfluorodecyl", "rev-vdW-DF2": -1.26, "r²SCAN+rVV10": -1.84, "optB88-vdW": -1.91, "BEEF-vdW": -1.08}, {"member": "R = dodecyl", "rev-vdW-DF2": -1.19, "r²SCAN+rVV10": -1.53, "optB88-vdW": -1.71, "BEEF-vdW": -0.62}, {"member": "R = octadecyl", "rev-vdW-DF2": -1.67, "r²SCAN+rVV10": -2.03, "optB88-vdW": -2.41, "BEEF-vdW": -0.96}], "agreement": {"margin": 0.1, "all methods": {"on_each_member's_sign": {"agree": 5, "disagree": 0, "too_close_to_tell": 1}, "on_each_pair's_order": {"agree": 12, "disagree": 1, "too_close_to_tell": 2}}, "r²SCAN+rVV10 against rev-vdW-DF2": {"on_each_member's_sign": {"agree": 6, "disagree": 0}, "on_each_pair's_order": {"agree": 13, "disagree": 0, "too_close_to_tell": 2}, "mean_difference": -0.382, "mean_absolute_difference_as_percent_of_the_mean_size": 37.8, "mean_absolute_difference_in_changes_between_members_as_percent_of_their_mean_size": 16.1}, "optB88-vdW against rev-vdW-DF2": {"on_each_member's_sign": {"agree": 6, "disagree": 0}, "on_each_pair's_order": {"agree": 13, "disagree": 0, "too_close_to_tell": 2}, "mean_difference": -0.47, "mean_absolute_difference_as_percent_of_the_mean_size": 46.5, "mean_absolute_difference_in_changes_between_members_as_percent_of_their_mean_size": 45.6}, "BEEF-vdW against rev-vdW-DF2": {"on_each_member's_sign": {"agree": 5, "disagree": 0, "too_close_to_tell": 1}, "on_each_pair's_order": {"agree": 12, "disagree": 1, "too_close_to_tell": 2}, "mean_difference": 0.48, "mean_absolute_difference_as_percent_of_the_mean_size": 47.5, "mean_absolute_difference_in_changes_between_members_as_percent_of_their_mean_size": 37.9}}}, {"quantity": "the change of work function, in eV", "methods_and_checks": ["Plane-wave PAW DFT in VASP 6.6.1, at 0 K with no vibrations. rev-vdW-DF2 relaxed the structures, and r²SCAN+rVV10, optB88-vdW and BEEF-vdW are single points on those. These calculations missed our marks against measured monolayers, as their changes of work function are off by 69 to 87%, mostly too negative, and their energies are unchecked. A second, harder search of 55 random layers found a packing over 0.1 eV lower for 3 of them, by up to 0.3 eV (16%). It moved their changes of work function, which depend strongly on the packing, by about 0.14 eV (12%) on average, and by up to 1.6 eV."], "members": [{"member": "R = butyl", "rev-vdW-DF2": -0.73, "r²SCAN+rVV10": -0.73, "optB88-vdW": -0.67, "BEEF-vdW": -0.53}, {"member": "R = phenyl", "rev-vdW-DF2": -0.84, "r²SCAN+rVV10": -0.84, "optB88-vdW": -0.77, "BEEF-vdW": -0.63}, {"member": "R = octyl", "rev-vdW-DF2": -0.75, "r²SCAN+rVV10": -0.75, "optB88-vdW": -0.68, "BEEF-vdW": -0.55}, {"member": "R = 1H,1H,2H,2H-perfluorodecyl", "rev-vdW-DF2": 1.27, "r²SCAN+rVV10": 1.28, "optB88-vdW": 1.32, "BEEF-vdW": 1.5}, {"member": "R = dodecyl", "rev-vdW-DF2": -0.71, "r²SCAN+rVV10": -0.71, "optB88-vdW": -0.71, "BEEF-vdW": -0.52}, {"member": "R = octadecyl", "rev-vdW-DF2": -0.79, "r²SCAN+rVV10": -0.79, "optB88-vdW": -0.75, "BEEF-vdW": -0.59}], "agreement": {"margin": 0.3, "all methods": {"on_each_member's_sign": {"agree": 6, "disagree": 0}, "on_each_pair's_order": {"agree": 5, "disagree": 0, "too_close_to_tell": 10}}, "r²SCAN+rVV10 against rev-vdW-DF2": {"on_each_member's_sign": {"agree": 6, "disagree": 0}, "on_each_pair's_order": {"agree": 5, "disagree": 0, "too_close_to_tell": 10}, "mean_difference": 0.00167, "mean_absolute_difference_as_percent_of_the_mean_size": 0.2, "mean_absolute_difference_in_changes_between_members_as_percent_of_their_mean_size": 0.5}, "optB88-vdW against rev-vdW-DF2": {"on_each_member's_sign": {"agree": 6, "disagree": 0}, "on_each_pair's_order": {"agree": 5, "disagree": 0, "too_close_to_tell": 10}, "mean_difference": 0.0483, "mean_absolute_difference_as_percent_of_the_mean_size": 5.7, "mean_absolute_difference_in_changes_between_members_as_percent_of_their_mean_size": 4.2}, "BEEF-vdW against rev-vdW-DF2": {"on_each_member's_sign": {"agree": 6, "disagree": 0}, "on_each_pair's_order": {"agree": 5, "disagree": 0, "too_close_to_tell": 10}, "mean_difference": 0.205, "mean_absolute_difference_as_percent_of_the_mean_size": 24.2, "mean_absolute_difference_in_changes_between_members_as_percent_of_their_mean_size": 2.1}}}]}